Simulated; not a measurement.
{"material": "P2₁/c La₂SiO₅(010) on Fm-3m KBr(100)", "family": "junctions of semiconductors and insulators", "design": {"substrate": "KBr", "film": "La2SiO5", "fit": 1}, "method": "One abrupt interface between two stoichiometric slabs in vacuum, at 0 K, with the film strained to the substrate. Indices are on the axes of each space group's standard setting. Each crystal was relaxed beforehand in r²SCAN+rVV10 in VASP. The learned potential PET-MAD ranked its faces and endings, and with D3 chose the arrangement, and but for magnetic metals and some other magnets set the film's thinning and inner displacements and each slab's far face, which DFT holds as they are. r²SCAN+rVV10 in our DFT code (PAW, 480 eV, dipole correction) relaxed up to 6 Å on each side of the interface, and the same atoms of each slab alone, for up to three pairs of endings. The values are those of the pair with the highest work of separation less the cost of its two cuts, which is the potential's less what the bare slabs gain in DFT. Band edges are those of the unstrained bulk crystals in HSE06, plus any spin–orbit shift from r²SCAN in VASP, lined up by the atoms' potentials in each slab's middle, and followed to the interface along any field there.", "check_against_measurements": {"summary": "The valence offsets were compared with published measurements on 103 pairs, whatever face was measured, and the conduction offsets on 40, many of them derived from measured gaps. They were 0.91 and 0.93 eV off (root mean square). Half of the valence offsets were within 0.38 eV, but 19 missed by over 1 eV, and the worst by 3.9 eV. Sorted afterwards, those with a face that is said to be made neutral by a partly filled plane, or with a warning of a field, did no better than predicting no change, and those with a gap of over 6 eV were about 1.2 eV off. The work and the dipole are unchecked. About a fifth of the library was added after this comparison: most of its magnets, ordered alloys and semimetals, every crystal of over 24 atoms, and those with Pr, Nd or a noble gas.", "properties": {"valence offset": {"bar": "missed, with a mean error in a change of 0.92 eV, against a bar of 0.35 and 1.76 for predicting no change", "least_change_taken_as_resolved": "0.95 eV"}, "conduction offset": {"bar": "missed, with a mean error in a change of 0.70 eV, against a bar of 0.35 and 1.42 for predicting no change", "least_change_taken_as_resolved": "0.95 eV"}}}, "known_limit": "Our DFT code often warns that a k-mesh, which is shifted off Γ, lacks the crystal's symmetry. For 107 bulk crystals with that warning, the HSE06 gaps were within 0.1 eV of VASP's. Its effect on the slabs is untested.", "warnings": ["Only those faces of La₂SiO₅ that have small cells were tried, so it may have one of lower energy.", "Nothing tests how far the two crystals would react in time, or whether this interface could be grown. Other faces, endings or oxygen contents can give very different values."], "caution": "Some of these results are doubtful; see the notes after them.", "substrate": {"formula": "KBr", "space_group": "Fm-3m", "lattice_lengths_A": [6.545, 6.545, 6.545], "face": "(100)", "cells_in_the_ending": 1, "outer_planes_before_relaxing": "KBr, KBr at 3.3 Å", "on_the_relaxed_bare_face": "each element's outermost atom lies at a depth of 0.0 Å for Br and 0.0 Å for K", "hse06_gap_eV": 5.52, "r2scan_rvv10_gap_without_spin_orbit_coupling_eV": 5.05, "spin_orbit_coupling_included": true, "bare_ionisation_energy_eV": 6.48, "bare_electron_affinity_eV": 0.97}, "film": {"formula": "La2SiO5", "space_group": "P2_1/c", "lattice_lengths_A": [9.279, 7.502, 7.012], "face": "(010)", "cells_in_the_ending": 1, "outer_planes_before_relaxing": "O, La₂O₂ at 0.8 Å, SiO at 1.3 Å, O at 1.6 Å", "on_the_relaxed_bare_face": "each element's outermost atom lies at a depth of 0.0 Å for O, 0.9 Å for La and 1.1 Å for Si", "note": "The lattice lengths are the unstrained crystal's, and the bare levels the strained film's.", "hse06_gap_eV": 6.24, "r2scan_rvv10_gap_without_spin_orbit_coupling_eV": 5.07, "spin_orbit_coupling_included": true, "bare_ionisation_energy_eV": 6.88, "bare_electron_affinity_eV": 0.64}, "fit": "2 cells of La₂SiO₅(010) on 6 of KBr(100), with [100] along [011], in 128.5 Å² and 232 atoms; the film is strained by +4.6% and −0.3% in the plane and −3.4% along its normal", "values": {"valence_offset_eV": -0.04, "conduction_offset_eV": 0.69, "work_of_separation_J_per_m2": 0.67, "shortest_distance_across_A": 2.58, "interface_dipole_eV": 0.36, "alignment": "between types I and II, as the two valence edges are nearly level"}, "standard_errors": {}, "definitions": {"valence_offset_eV": "The film's valence edge less the substrate's.", "conduction_offset_eV": "The film's conduction edge less the substrate's.", "work_of_separation_J_per_m2": "The energy to part the interface into two relaxed slabs, with the film still strained.", "shortest_distance_across_A": "The shortest distance between an atom of the substrate and one of the film.", "interface_dipole_eV": "How far joining raises the film's levels against the substrate's, from where a common vacuum level puts them."}, "search": ["the learned potential PET-MAD, with D3's dispersion, relaxed 32 placings, and has a work of separation of 0.69 J/m² for this one", "KBr ends, before relaxing and in one cell of its face, in KBr, KBr at 3.3 Å", "La₂SiO₅ ends, before relaxing and in one cell of its face, in O, La₂O₂ at 0.8 Å, SiO at 1.3 Å, O at 1.6 Å"], "other_endings": [], "bonding": "shortest distance across 2.58 Å (O–K, the film's atom first); contacts within 1.17 times their covalent radii and 0.7 Å of both atoms' shortest: O–K 9.3 per nm² at 2.58–2.85 Å, La–Br 6.2 per nm² at 3.12–3.51 Å", "structure": {"cell_A": [[-9.256, 0.0, 0.0], [-4.628, -13.885, 0.0], [0.0, 0.0, 50.4]], "symbols": "K Br K Br K Br K Br K Br K Br K Br K Br K Br K Br K Br K Br K Br K Br K Br K Br K Br K Br K Br K Br K Br K Br K Br K Br K Br K Br K Br K Br K Br K Br K Br K Br K Br K Br K Br K Br O La O O La Si O O O O Si La O O La O O La O O La Si O O O O Si La O O La O O La O O La Si O O O O Si La O O La O O La O O La Si O O O O Si La O O La O O La O O La Si O O O O Si La O O La O O La O O La Si O O O O Si La O O La O O La O O La Si O O O O Si La O O La O O La O O La Si O O O O Si La O O La O O La O O La Si O O O O Si La O O La O O La O O La Si O O O O Si La O O La O", "substrate_atoms": 72, "positions_from_the_learned_potential_A": [[-6.94, -6.94, 7.12], [-9.26, -4.63, 7.1], [-9.24, -9.25, 10.37], [-6.95, -6.94, 10.38], [-6.94, -6.94, 13.65], [-4.63, -9.26, 13.65], [-9.26, -9.26, 16.92], [-6.94, -6.94, 16.92], [-6.78, -7.08, 20.29], [-9.34, -4.76, 21.08], [-9.74, -7.44, 23.1], [-7.23, -9.4, 23.28], [-6.94, -2.31, 7.12], [-9.26, -0.0, 7.1], [-9.24, -4.62, 10.37], [-6.95, -2.32, 10.38], [-6.94, -2.31, 13.65], [-4.63, -4.63, 13.65], [-9.26, -4.63, 16.92], [-6.94, -2.31, 16.92], [-6.86, -2.48, 20.17], [-9.02, -0.05, 20.14], [-6.52, -5.16, 24.38], [-4.95, -2.46, 23.26], [-11.57, -6.94, 7.12], [-4.63, -4.63, 7.1], [-4.62, -9.25, 10.37], [-2.32, -6.94, 10.38], [-2.31, -6.94, 13.65], [-9.26, -9.26, 13.65], [-4.63, -9.26, 16.92], [-2.31, -6.94, 16.92], [-2.51, -6.95, 20.11], [-4.61, -4.63, 20.06], [-4.55, -10.87, 23.98], [-3.83, -6.86, 23.22], [-2.31, -2.31, 7.12], [-4.63, -0.0, 7.1], [-4.62, -4.62, 10.37], [-2.32, -2.32, 10.38], [-2.31, -2.31, 13.65], [-9.26, -4.63, 13.65], [-4.63, -4.63, 16.92], [-2.31, -2.31, 16.92], [-2.42, -2.12, 20.48], [-9.4, -13.77, 20.28], [-2.18, -4.07, 23.98], [-8.52, -2.74, 24.92], [-6.94, -11.57, 7.12], [-9.26, -9.26, 7.1], [-9.24, -13.88, 10.37], [-6.95, -11.57, 10.38], [-6.94, -11.57, 13.65], [-0.0, 0.0, 13.65], [-4.63, 0.0, 16.92], [-6.94, -11.57, 16.92], [-6.97, -11.59, 20.37], [-9.36, -9.11, 20.16], [-8.83, -12.11, 24.45], [-6.29, -13.69, 23.27], [-11.57, -11.57, 7.12], [-4.63, -9.26, 7.1], [-13.87, -13.88, 10.37], [-11.58, -11.57, 10.38], [-11.57, -11.57, 13.65], [-9.26, -13.88, 13.65], [0.0, 0.0, 16.92], [-11.57, -11.57, 16.92], [-11.51, -11.47, 19.98], [-4.6, -9.43, 20.19], [-7.49, -0.38, 23.13], [-10.85, -9.74, 24.94], [-6.48, -4.84, 43.3], [-7.73, -3.14, 42.25], [-6.25, -12.62, 42.55], [-9.9, -2.31, 42.53], [-2.1, -4.07, 42.46], [-5.48, -5.33, 42.16], [-9.18, -4.97, 41.97], [-6.96, -0.77, 41.72], [-5.51, -4.06, 41.09], [-8.23, -13.58, 41.2], [-11.77, -13.2, 40.99], [-1.32, -0.69, 40.95], [-2.87, -2.75, 40.79], [-11.04, -5.91, 40.63], [-5.07, -1.66, 40.38], [-10.83, -13.23, 39.66], [-7.42, -2.85, 39.81], [-6.24, -5.19, 39.0], [-9.9, -2.24, 38.96], [-6.37, -13.07, 38.87], [-2.5, -4.28, 38.85], [-8.38, -2.68, 38.54], [-4.81, -3.26, 38.41], [-4.43, -0.7, 38.2], [-8.3, -4.07, 37.68], [-7.89, -1.51, 37.47], [-4.39, -2.09, 37.34], [-0.96, -0.55, 37.06], [-10.97, -5.57, 37.04], [-2.85, -2.52, 36.96], [-11.08, -13.46, 36.86], [-5.33, -1.92, 36.04], [-6.49, -5.39, 36.23], [-7.6, -3.04, 35.4], [-6.33, -12.93, 35.3], [-9.82, -2.1, 35.22], [-2.12, -4.02, 35.2], [-5.55, -5.56, 34.92], [-9.05, -4.98, 34.79], [-7.15, -0.59, 34.59], [-5.59, -4.18, 34.05], [-8.31, -13.68, 33.84], [-11.81, -13.09, 33.71], [-1.35, -0.75, 33.44], [-2.91, -2.67, 33.42], [-11.03, -5.72, 33.34], [-5.12, -1.72, 33.24], [-10.87, -13.27, 32.41], [-7.4, -2.85, 32.6], [-6.28, -5.2, 31.77], [-9.88, -2.25, 31.68], [-6.38, -13.08, 31.6], [-2.51, -4.23, 31.58], [-8.34, -2.68, 31.3], [-4.84, -3.26, 31.17], [-4.43, -0.71, 30.96], [-8.28, -4.07, 30.44], [-7.9, -1.51, 30.24], [-4.36, -2.1, 30.1], [-0.97, -0.51, 29.79], [-10.98, -5.59, 29.79], [-2.83, -2.52, 29.71], [-11.1, -13.46, 29.64], [-5.3, -1.93, 28.8], [-6.49, -5.45, 28.94], [-7.66, -3.08, 28.2], [-6.27, -12.75, 28.01], [-9.84, -2.07, 27.99], [-2.12, -4.04, 27.8], [-5.54, -5.48, 27.62], [-9.09, -5.05, 27.52], [-7.18, -0.67, 27.46], [-5.73, -4.04, 26.85], [-8.16, -13.68, 26.63], [-11.83, -13.23, 26.48], [-1.27, -0.72, 26.21], [-2.81, -2.52, 26.16], [-11.03, -5.9, 26.02], [-4.96, -1.67, 26.29], [-10.82, -13.58, 25.29], [-8.8, -11.78, 43.3], [-10.05, -10.08, 42.25], [-3.93, -5.67, 42.55], [-12.21, -9.25, 42.53], [-4.41, -11.01, 42.46], [-7.79, -12.27, 42.16], [-11.49, -11.91, 41.97], [-9.27, -7.71, 41.72], [-7.83, -11.0, 41.09], [-5.92, -6.64, 41.2], [-9.46, -6.26, 40.99], [-3.63, -7.63, 40.95], [-5.19, -9.69, 40.79], [-13.36, -12.86, 40.63], [-7.38, -8.6, 40.38], [-8.52, -6.29, 39.66], [-9.73, -9.79, 39.81], [-8.56, -12.13, 39.0], [-12.21, -9.19, 38.96], [-4.05, -6.13, 38.87], [-4.82, -11.22, 38.85], [-10.7, -9.62, 38.54], [-7.13, -10.2, 38.41], [-6.75, -7.64, 38.2], [-10.62, -11.01, 37.68], [-10.21, -8.45, 37.47], [-6.71, -9.03, 37.34], [-3.28, -7.49, 37.06], [-13.29, -12.52, 37.04], [-5.17, -9.46, 36.96], [-8.76, -6.51, 36.86], [-7.65, -8.86, 36.04], [-8.81, -12.33, 36.23], [-9.92, -9.99, 35.4], [-4.01, -5.99, 35.3], [-12.13, -9.05, 35.22], [-4.43, -10.96, 35.2], [-7.87, -12.5, 34.92], [-11.36, -11.92, 34.79], [-9.46, -7.54, 34.59], [-7.9, -11.12, 34.05], [-5.99, -6.74, 33.84], [-9.49, -6.15, 33.71], [-3.67, -7.69, 33.44], [-5.23, -9.61, 33.42], [-13.35, -12.67, 33.34], [-7.44, -8.67, 33.24], [-8.56, -6.32, 32.41], [-9.71, -9.8, 32.6], [-8.6, -12.14, 31.77], [-12.19, -9.19, 31.68], [-4.07, -6.14, 31.6], [-4.82, -11.17, 31.58], [-10.65, -9.62, 31.3], [-7.15, -10.21, 31.17], [-6.74, -7.65, 30.96], [-10.6, -11.01, 30.44], [-10.21, -8.45, 30.23], [-6.67, -9.04, 30.1], [-3.28, -7.45, 29.79], [-13.29, -12.53, 29.8], [-5.15, -9.46, 29.7], [-8.78, -6.52, 29.64], [-7.62, -8.87, 28.81], [-8.8, -12.37, 28.97], [-9.97, -10.02, 28.21], [-3.97, -5.81, 28.01], [-12.15, -9.02, 27.99], [-4.42, -10.99, 27.8], [-7.85, -12.42, 27.64], [-11.41, -12.0, 27.53], [-9.49, -7.61, 27.46], [-8.04, -10.99, 26.86], [-5.83, -6.72, 26.59], [-9.51, -6.28, 26.47], [-3.58, -7.66, 26.21], [-5.12, -9.45, 26.17], [-13.34, -12.83, 26.0], [-7.28, -8.6, 26.31], [-8.5, -6.65, 25.28]], "relaxed_positions_A": [[-6.94, -6.94, 7.12], [-9.26, -4.63, 7.1], [-9.24, -9.25, 10.37], [-6.95, -6.94, 10.38], [-6.94, -6.94, 13.65], [-4.63, -9.26, 13.65], [-9.26, -9.26, 16.92], [-6.94, -6.94, 16.92], [-6.78, -7.09, 20.38], [-9.34, -4.76, 21.02], [-9.77, -7.41, 23.13], [-7.26, -9.4, 23.25], [-6.94, -2.31, 7.12], [-9.26, -0.0, 7.1], [-9.24, -4.62, 10.37], [-6.95, -2.32, 10.38], [-6.94, -2.31, 13.65], [-4.63, -4.63, 13.65], [-9.26, -4.63, 16.92], [-6.94, -2.31, 16.92], [-6.85, -2.47, 20.21], [-9.01, -0.05, 20.13], [-6.52, -5.15, 24.41], [-5.0, -2.46, 23.22], [-11.57, -6.94, 7.12], [-4.63, -4.63, 7.1], [-4.62, -9.25, 10.37], [-2.32, -6.94, 10.38], [-2.31, -6.94, 13.65], [-9.26, -9.26, 13.65], [-4.63, -9.26, 16.92], [-2.31, -6.94, 16.92], [-2.52, -6.95, 20.13], [-4.61, -4.63, 20.03], [-4.6, -10.88, 23.98], [-3.86, -6.85, 23.19], [-2.31, -2.31, 7.12], [-4.63, -0.0, 7.1], [-4.62, -4.62, 10.37], [-2.32, -2.32, 10.38], [-2.31, -2.31, 13.65], [-9.26, -4.63, 13.65], [-4.63, -4.63, 16.92], [-2.31, -2.31, 16.92], [-2.42, -2.11, 20.5], [-9.38, -13.77, 20.24], [-2.24, -4.07, 23.98], [-8.58, -2.78, 24.88], [-6.94, -11.57, 7.12], [-9.26, -9.26, 7.1], [-9.24, -13.88, 10.37], [-6.95, -11.57, 10.38], [-6.94, -11.57, 13.65], [0.0, 0.0, 13.65], [-4.63, 0.0, 16.92], [-6.94, -11.57, 16.92], [-6.98, -11.58, 20.41], [-9.37, -9.1, 20.14], [-8.84, -12.11, 24.45], [-6.31, -13.7, 23.24], [-11.57, -11.57, 7.12], [-4.63, -9.26, 7.1], [-13.87, -13.88, 10.37], [-11.58, -11.57, 10.38], [-11.57, -11.57, 13.65], [-9.26, -13.88, 13.65], [0.0, 0.0, 16.92], [-11.57, -11.57, 16.92], [-11.5, -11.48, 20.02], [-4.6, -9.44, 20.16], [-7.54, -0.36, 23.16], [-10.92, -9.78, 24.85], [-6.47, -4.83, 43.29], [-7.72, -3.13, 42.24], [-6.24, -12.6, 42.54], [-9.89, -2.3, 42.52], [-2.09, -4.06, 42.44], [-5.47, -5.32, 42.15], [-9.16, -4.96, 41.95], [-6.94, -0.76, 41.71], [-5.5, -4.05, 41.08], [-8.22, -13.57, 41.19], [-11.76, -13.19, 40.98], [-1.3, -0.68, 40.93], [-2.86, -2.74, 40.77], [-11.03, -5.9, 40.62], [-5.05, -1.65, 40.37], [-10.82, -13.22, 39.65], [-7.4, -2.84, 39.8], [-6.23, -5.18, 38.99], [-9.88, -2.23, 38.95], [-6.35, -13.06, 38.85], [-2.49, -4.27, 38.84], [-8.37, -2.66, 38.53], [-4.8, -3.25, 38.4], [-4.42, -0.69, 38.18], [-8.29, -4.06, 37.67], [-7.88, -1.5, 37.46], [-4.38, -2.08, 37.33], [-0.95, -0.54, 37.05], [-10.96, -5.56, 37.03], [-2.84, -2.5, 36.95], [-11.06, -13.45, 36.85], [-5.32, -1.91, 36.02], [-6.48, -5.38, 36.21], [-7.59, -3.03, 35.39], [-6.31, -12.92, 35.29], [-9.81, -2.09, 35.21], [-2.11, -4.01, 35.19], [-5.54, -5.55, 34.91], [-9.04, -4.97, 34.78], [-7.14, -0.58, 34.57], [-5.57, -4.17, 34.04], [-8.29, -13.67, 33.83], [-11.8, -13.08, 33.7], [-1.34, -0.74, 33.42], [-2.9, -2.66, 33.4], [-11.02, -5.71, 33.32], [-5.11, -1.71, 33.22], [-10.86, -13.26, 32.4], [-7.38, -2.84, 32.59], [-6.27, -5.18, 31.76], [-9.86, -2.24, 31.67], [-6.37, -13.07, 31.58], [-2.5, -4.21, 31.57], [-8.32, -2.67, 31.29], [-4.82, -3.25, 31.16], [-4.41, -0.69, 30.95], [-8.27, -4.06, 30.42], [-7.89, -1.5, 30.22], [-4.35, -2.08, 30.08], [-0.96, -0.5, 29.78], [-10.97, -5.58, 29.78], [-2.82, -2.51, 29.68], [-11.08, -13.46, 29.63], [-5.29, -1.92, 28.78], [-6.48, -5.42, 28.94], [-7.64, -3.08, 28.21], [-6.26, -12.74, 28.0], [-9.83, -2.07, 27.96], [-2.09, -4.04, 27.79], [-5.53, -5.46, 27.62], [-9.08, -5.06, 27.49], [-7.18, -0.68, 27.43], [-5.72, -4.03, 26.83], [-8.15, -13.66, 26.61], [-11.83, -13.23, 26.46], [-1.26, -0.72, 26.2], [-2.81, -2.52, 26.15], [-11.02, -5.91, 25.98], [-4.95, -1.66, 26.28], [-10.81, -13.59, 25.26], [-8.79, -11.77, 43.29], [-10.03, -10.07, 42.24], [-3.92, -5.66, 42.54], [-12.2, -9.24, 42.52], [-4.4, -11.0, 42.44], [-7.78, -12.26, 42.15], [-11.48, -11.9, 41.95], [-9.26, -7.7, 41.71], [-7.81, -10.99, 41.08], [-5.9, -6.63, 41.19], [-9.45, -6.24, 40.98], [-3.62, -7.62, 40.93], [-5.18, -9.68, 40.77], [-13.34, -12.85, 40.62], [-7.37, -8.59, 40.37], [-8.51, -6.28, 39.65], [-9.72, -9.78, 39.8], [-8.54, -12.12, 38.99], [-12.2, -9.18, 38.95], [-4.04, -6.12, 38.85], [-4.8, -11.21, 38.84], [-10.68, -9.61, 38.53], [-7.11, -10.19, 38.4], [-6.73, -7.63, 38.18], [-10.6, -11.0, 37.67], [-10.19, -8.44, 37.46], [-6.69, -9.02, 37.33], [-3.26, -7.48, 37.05], [-13.28, -12.51, 37.03], [-5.15, -9.45, 36.95], [-8.75, -6.5, 36.85], [-7.63, -8.85, 36.02], [-8.79, -12.32, 36.21], [-9.91, -9.97, 35.39], [-4.0, -5.98, 35.29], [-12.12, -9.04, 35.21], [-4.42, -10.95, 35.19], [-7.85, -12.49, 34.91], [-11.35, -11.91, 34.78], [-9.45, -7.53, 34.57], [-7.89, -11.11, 34.04], [-5.98, -6.73, 33.83], [-9.48, -6.14, 33.7], [-3.65, -7.68, 33.42], [-5.21, -9.6, 33.4], [-13.34, -12.66, 33.32], [-7.42, -8.65, 33.22], [-8.54, -6.31, 32.4], [-9.7, -9.78, 32.59], [-8.58, -12.13, 31.76], [-12.18, -9.18, 31.67], [-4.06, -6.13, 31.58], [-4.81, -11.16, 31.57], [-10.64, -9.61, 31.29], [-7.14, -10.2, 31.16], [-6.73, -7.64, 30.95], [-10.59, -11.0, 30.42], [-10.2, -8.44, 30.22], [-6.66, -9.03, 30.09], [-3.27, -7.44, 29.78], [-13.28, -12.52, 29.78], [-5.13, -9.45, 29.68], [-8.77, -6.52, 29.63], [-7.61, -8.85, 28.79], [-8.78, -12.36, 28.96], [-9.95, -10.03, 28.21], [-3.95, -5.79, 28.0], [-12.14, -9.01, 27.96], [-4.4, -10.99, 27.8], [-7.84, -12.41, 27.63], [-11.4, -12.0, 27.5], [-9.49, -7.63, 27.43], [-8.04, -10.98, 26.84], [-5.82, -6.71, 26.58], [-9.51, -6.29, 26.46], [-3.56, -7.67, 26.19], [-5.12, -9.45, 26.16], [-13.34, -12.85, 25.97], [-7.26, -8.59, 26.3], [-8.49, -6.66, 25.26]], "largest_force_eV_per_A": 0.049}, "notes_on_the_results": {"warnings": ["The joined cell has rearranged, moving an atom of Br in KBr by 3.3 Å, and another search could end elsewhere."]}, "run_times": ["structure search with the learned potential PET-MAD and D3 (232 atoms): 1,124 s on 16 vCPUs (AMD EPYC).", "r²SCAN+rVV10 potentials and edges of a bulk crystal in our DFT code, 2 runs (2 to 32 atoms): 4 to 19 s each on 16 vCPUs (AMD EPYC, Intel Xeon).", "HSE06 band edges of a bulk crystal in our DFT code (2 atoms): 13 s on 16 vCPUs (Intel Xeon).", "HSE06 band edges of a bulk crystal in our DFT code (32 atoms): 12 s on 60 vCPUs (AMD EPYC).", "r²SCAN+rVV10 relaxation of a slab in our DFT code, 3 runs (72 to 232 atoms): 31 to 645 s each on 16 vCPUs (AMD EPYC).", "r²SCAN+rVV10 single point of a slab in our DFT code (232 atoms): 437 s on 60 vCPUs (Intel Xeon).", "r²SCAN+rVV10 single point of a slab in our DFT code, 2 runs (72 to 160 atoms): 107 to 182 s each on 16 vCPUs (AMD EPYC, Intel Xeon)."]}